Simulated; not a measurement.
{"series": "Ordered monolayers: R = butyl; Si(110), with one H on each top Si atom; 3.19 molecules per nm²", "what_changes": "the head", "about": "These values are gathered from the members' own records, and the series may have further members that aren't given here. A pair of members is compared in the methods that have both. The methods disagree on it if two put it in opposite orders, each by more than any stated margin, and it's otherwise too close to tell if one is within that margin. Signs are counted likewise. A percentage is null where the mean size is within the margin. Agreement between methods doesn't show that they're right.", "quantities": [{"quantity": "the energy of the equation, per molecule, in eV", "methods_and_checks": ["Plane-wave PAW DFT in VASP 6.6.1, at 0 K with no vibrations. rev-vdW-DF2 relaxed the structures, and r²SCAN+rVV10, optB88-vdW and BEEF-vdW are single points on those. These calculations missed our marks against measured monolayers, as their changes of work function are off by 69 to 87%, mostly too negative, and their energies are unchecked. A second, harder search of 55 random layers found a packing over 0.1 eV lower for 3 of them, by up to 0.3 eV (16%). It moved their changes of work function, which depend strongly on the packing, by about 0.14 eV (12%) on average, and by up to 1.6 eV."], "members": [{"member": "Si–H* + R–CH=CH₂ → Si–CH₂CH₂R*", "rev-vdW-DF2": -1.59, "r²SCAN+rVV10": -1.66, "optB88-vdW": -1.71, "BEEF-vdW": -1.32}, {"member": "Si–H* + R–C≡CH → Si–CH=CHR*", "rev-vdW-DF2": -2.31, "r²SCAN+rVV10": -2.38, "optB88-vdW": -2.42, "BEEF-vdW": -2.07}], "agreement": {"margin": 0.1, "all methods": {"on_each_member's_sign": {"agree": 2, "disagree": 0}, "on_each_pair's_order": {"agree": 1, "disagree": 0}}, "r²SCAN+rVV10 against rev-vdW-DF2": {"on_each_member's_sign": {"agree": 2, "disagree": 0}, "on_each_pair's_order": {"agree": 1, "disagree": 0}, "mean_difference": -0.07, "mean_absolute_difference_as_percent_of_the_mean_size": 3.6, "mean_absolute_difference_in_changes_between_members_as_percent_of_their_mean_size": 0.0}, "optB88-vdW against rev-vdW-DF2": {"on_each_member's_sign": {"agree": 2, "disagree": 0}, "on_each_pair's_order": {"agree": 1, "disagree": 0}, "mean_difference": -0.115, "mean_absolute_difference_as_percent_of_the_mean_size": 5.9, "mean_absolute_difference_in_changes_between_members_as_percent_of_their_mean_size": 1.4}, "BEEF-vdW against rev-vdW-DF2": {"on_each_member's_sign": {"agree": 2, "disagree": 0}, "on_each_pair's_order": {"agree": 1, "disagree": 0}, "mean_difference": 0.255, "mean_absolute_difference_as_percent_of_the_mean_size": 13.1, "mean_absolute_difference_in_changes_between_members_as_percent_of_their_mean_size": 4.2}}}, {"quantity": "the change of work function, in eV", "methods_and_checks": ["Plane-wave PAW DFT in VASP 6.6.1, at 0 K with no vibrations. rev-vdW-DF2 relaxed the structures, and r²SCAN+rVV10, optB88-vdW and BEEF-vdW are single points on those. These calculations missed our marks against measured monolayers, as their changes of work function are off by 69 to 87%, mostly too negative, and their energies are unchecked. A second, harder search of 55 random layers found a packing over 0.1 eV lower for 3 of them, by up to 0.3 eV (16%). It moved their changes of work function, which depend strongly on the packing, by about 0.14 eV (12%) on average, and by up to 1.6 eV."], "members": [{"member": "Si–H* + R–CH=CH₂ → Si–CH₂CH₂R*", "rev-vdW-DF2": -0.55, "r²SCAN+rVV10": -0.55, "optB88-vdW": -0.55, "BEEF-vdW": -0.54}, {"member": "Si–H* + R–C≡CH → Si–CH=CHR*", "rev-vdW-DF2": -0.75, "r²SCAN+rVV10": -0.77, "optB88-vdW": -0.75, "BEEF-vdW": -0.74}], "agreement": {"margin": 0.3, "all methods": {"on_each_member's_sign": {"agree": 2, "disagree": 0}, "on_each_pair's_order": {"agree": 0, "disagree": 0, "too_close_to_tell": 1}}, "r²SCAN+rVV10 against rev-vdW-DF2": {"on_each_member's_sign": {"agree": 2, "disagree": 0}, "on_each_pair's_order": {"agree": 0, "disagree": 0, "too_close_to_tell": 1}, "mean_difference": -0.01, "mean_absolute_difference_as_percent_of_the_mean_size": 1.5, "mean_absolute_difference_in_changes_between_members_as_percent_of_their_mean_size": null}, "optB88-vdW against rev-vdW-DF2": {"on_each_member's_sign": {"agree": 2, "disagree": 0}, "on_each_pair's_order": {"agree": 0, "disagree": 0, "too_close_to_tell": 1}, "mean_difference": 0.0, "mean_absolute_difference_as_percent_of_the_mean_size": 0.0, "mean_absolute_difference_in_changes_between_members_as_percent_of_their_mean_size": null}, "BEEF-vdW against rev-vdW-DF2": {"on_each_member's_sign": {"agree": 2, "disagree": 0}, "on_each_pair's_order": {"agree": 0, "disagree": 0, "too_close_to_tell": 1}, "mean_difference": 0.01, "mean_absolute_difference_as_percent_of_the_mean_size": 1.5, "mean_absolute_difference_in_changes_between_members_as_percent_of_their_mean_size": null}}}]}